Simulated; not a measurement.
{"series": "Adsorption of compounds of Al on β-Si₃N₄(0001) with 6.0 F and 6.0 NH per nm²", "what_changes": "the ligands", "about": "These values are gathered from the members' own records, and the series may have further members that aren't given here. A pair of members is compared in the methods that have both. The methods disagree on it if two put it in opposite orders, each by more than any stated margin, and it's otherwise too close to tell if one is within that margin. Signs are counted likewise. A percentage is null where the mean size is within the margin. Agreement between methods doesn't show that they're right.", "quantities": [{"quantity": "adsorption energy, in eV", "methods_and_checks": ["Plane-wave PAW DFT, with one adsorbate in a periodic slab's cell. A learned potential proposed the poses, r²SCAN+rVV10 relaxed the best, and the other functionals took its lowest structure, which they relaxed again on metals and left as it was elsewhere, so another form may be lower in them. Each value is for the lowest structure found in which the adsorbate stays whole, counted from the clean slab and the free adsorbate, and is negative for binding. A member that reacted in every start, or in effect in its lowest structure, is missing. Reactions weren't searched for and no barrier was calculated, so a member with no remark on a lower product may be only metastable too. Members can also differ in their cell, as each one's coverage shows, and unlike surfaces in their slab's thickness and in how fully they're ended."], "members": [{"member": "AlCl3", "note": "0.7 per nm²; Al bonded to the surface's F at 1.88 Å; counted from the monomer, though its vapour can be largely dimers; its class is unchecked against measurements", "r²SCAN+rVV10": -1.08, "rev-vdW-DF2": -0.89, "RPBE-D3": -0.86, "HSE06-D3": -1.14, "ωB97M-V": -1.09}, {"member": "AlMe2Cl", "note": "0.7 per nm²; Al bonded to the surface's F at 1.97 Å, hydrogen-bonded; counted from the monomer, though its vapour can be largely dimers; its class is unchecked against measurements", "r²SCAN+rVV10": -0.9, "rev-vdW-DF2": -0.75, "RPBE-D3": -0.72, "HSE06-D3": -0.97, "ωB97M-V": -0.92}, {"member": "AlMe3", "note": "0.7 per nm²; Al bonded to the surface's F at 2.06 Å; counted from the monomer, though its vapour can be largely dimers; the search also met a lower product of a reaction, at -0.95 eV in r²SCAN+rVV10; its class is unchecked against measurements", "r²SCAN+rVV10": -0.73, "rev-vdW-DF2": -0.59, "RPBE-D3": -0.58, "HSE06-D3": -0.76, "ωB97M-V": -0.74}, {"member": "AlMe2(OiPr)", "note": "0.7 per nm²; Al bonded to the surface's F at 1.98 Å, hydrogen-bonded; counted from the monomer, though its vapour can be largely dimers; the search also met a lower product of a reaction, at -1.36 eV in r²SCAN+rVV10; its class is unchecked against measurements", "r²SCAN+rVV10": -0.97, "rev-vdW-DF2": -0.78, "RPBE-D3": -0.75, "HSE06-D3": -0.99, "ωB97M-V": -0.98}, {"member": "AlEt3", "note": "0.7 per nm²; Al bonded to the surface's F at 2.12 Å; counted from the monomer, though its vapour can be largely dimers; the search also met a lower product of a reaction, at -1.29 eV in r²SCAN+rVV10; its class is unchecked against measurements", "r²SCAN+rVV10": -0.9, "rev-vdW-DF2": -0.71, "RPBE-D3": -0.7, "HSE06-D3": -0.91, "ωB97M-V": -0.95}], "agreement": {"margin": 0.05, "all methods": {"on_each_member's_sign": {"agree": 5, "disagree": 0}, "on_each_pair's_order": {"agree": 7, "disagree": 0, "too_close_to_tell": 3}}, "rev-vdW-DF2 against r²SCAN+rVV10": {"on_each_member's_sign": {"agree": 5, "disagree": 0}, "on_each_pair's_order": {"agree": 8, "disagree": 0, "too_close_to_tell": 2}, "mean_difference": 0.172, "mean_absolute_difference_as_percent_of_the_mean_size": 18.8, "mean_absolute_difference_in_changes_between_members_as_percent_of_their_mean_size": 18.2}, "RPBE-D3 against r²SCAN+rVV10": {"on_each_member's_sign": {"agree": 5, "disagree": 0}, "on_each_pair's_order": {"agree": 7, "disagree": 0, "too_close_to_tell": 3}, "mean_difference": 0.194, "mean_absolute_difference_as_percent_of_the_mean_size": 21.2, "mean_absolute_difference_in_changes_between_members_as_percent_of_their_mean_size": 23.4}, "HSE06-D3 against r²SCAN+rVV10": {"on_each_member's_sign": {"agree": 5, "disagree": 0}, "on_each_pair's_order": {"agree": 8, "disagree": 0, "too_close_to_tell": 2}, "mean_difference": -0.038, "mean_absolute_difference_as_percent_of_the_mean_size": 4.1, "mean_absolute_difference_in_changes_between_members_as_percent_of_their_mean_size": 20.8}, "ωB97M-V against r²SCAN+rVV10": {"on_each_member's_sign": {"agree": 5, "disagree": 0}, "on_each_pair's_order": {"agree": 8, "disagree": 0, "too_close_to_tell": 2}, "mean_difference": -0.02, "mean_absolute_difference_as_percent_of_the_mean_size": 2.2, "mean_absolute_difference_in_changes_between_members_as_percent_of_their_mean_size": 11.7}}}]}